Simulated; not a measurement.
{"formula": "ScMo2O7F", "space_group": "P2/c", "property": "band gap", "method": {"name": "HSE06, without phonons or spin–orbit coupling, but for the values that name the coupling", "program": "dft", "known_error": "In our tests on 25 oxides of early transition metals to which it gave 2 to 4 eV, HSE06 missed the measured gap, mostly an edge of absorption, by 0.4 eV on average, and was usually too wide."}, "notes": ["Coordinates of k are in the reciprocal axes of the conventional cell."], "structure": {"cell": {"a": 4.054, "b": 6.325, "c": 11.219, "beta": 90.32}, "sites": [["Sc", "2e", 0, 0.2154, 0.25], ["Mo", "4g", 0.0908, 0.3185, 0.5927], ["O", "2e", 0, 0.5608, 0.25], ["O", "4g", 0.0018, 0.3458, 0.069], ["O", "4g", 0.0153, 0.0574, 0.6325], ["O", "4g", 0.4875, 0.3334, 0.9046], ["F", "2f", 0.5, 0.2138, 0.25]], "relaxed_in": "r²SCAN", "starting_structure": "a guess, made by putting other elements into another crystal's structure, and relaxing or resizing it with learned potentials"}, "values": {"band_gap_eV": 3.96, "gap_type": "indirect", "valence_top_at": "zone-boundary point k = (0.5, 0, 0)", "conduction_bottom_at": "Γ", "least_direct_gap_eV": 4.3, "least_direct_gap_at": "zone-boundary point k = (0.5, 0, 0)", "band_gap_with_spin_orbit_eV": 3.96}, "ground_state": {"method": "r²SCAN", "program": "dft", "energy_above_hull_meV_per_atom": 0, "band_gap_eV": 2.95, "magnetic_order": "none"}, "notes_on_the_results": {"notes": ["Spin–orbit coupling doesn't change the gap in r²SCAN on this structure, and so is taken not to change HSE06's."]}, "run_times": {"this_property": ["HSE06 single point with band energies, 2 runs (22 atoms, 30 k-points): 25 s (bands at 6 k-points) and 28 s (bands at 1 k-point) on 16 vCPUs (AMD EPYC).", "r²SCAN+SOC single point with band energies (22 atoms, 30 k-points, with a search for the band edges over many further k-points): 53 s on 16 vCPUs (Intel Xeon).", "Together these used 28 vCPU-minutes.", "Of these, the runs added for a study of the band edges with spin–orbit coupling (methods run: r²SCAN+SOC) used 14 vCPU-minutes.", "A calculation may also rest on runs that weren't added for it."]}}